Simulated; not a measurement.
{"formula": "GaAl2B28", "space_group": "P1", "property": "Bader charges", "method": {"name": "r²SCAN, with Bader's analysis of the density", "program": "our DFT code", "known_error": "In our tests on over 100 crystals, our DFT code's and VASP's mean charges of an element differed by 0.01 e in the median, and by about 0.3 e at most, in perchlorates, where our DFT code's match a calculation with all the electrons."}, "notes": ["Sites are numbered by element in the order of the structure's list, and are given only where an element's atoms differ by 0.05 e or more.", "A Bader charge is not an oxidation state: in a salt it's usually smaller, and in an alloy it also counts how the atoms share the space.", "Our own script averages the atoms' charges, and gives any maximum of the density on a bond between two like atoms of a non-metal or metalloid to those atoms.", "Electrons between the atoms, as in an electride, count as an atom's unless the density has a maximum there."], "caution": "The crystal's structure or ground state is in some doubt; see the notes after the results.", "structure": {"cell": {"a": 7.162, "b": 7.196, "c": 10.964, "alpha": 102.6, "beta": 101.35, "gamma": 111.44}, "sites": [["Ga", "1a", 0.0059, -0.001, 0.0062], ["Ga", "1a", 0.2297, 0.5382, 0.2877], ["Al", "1a", 0.5668, 0.1898, 0.6179], ["Al", "1a", 0.5873, 0.4721, 0.8845], ["Al", "1a", 0.6151, 0.759, 0.1435], ["Al", "1a", 0.9464, 0.5277, 0.5786], ["B", "1a", 0.1972, 0.2559, 0.4279], ["B", "1a", 0.1974, 0.1013, 0.2709], ["B", "1a", 0.1995, 0.5999, 0.7728], ["B", "1a", 0.2004, 0.7574, 0.9294], ["B", "1a", 0.22, 0.1136, 0.5456], ["B", "1a", 0.2205, 0.3599, 0.7962], ["B", "1a", 0.2206, 0.6092, 0.0444], ["B", "1a", 0.2266, 0.8715, 0.2967], ["B", "1a", 0.2347, 0.3689, 0.9634], ["B", "1a", 0.2417, 0.8774, 0.4646], ["B", "1a", 0.3542, 0.6099, 0.9248], ["B", "1a", 0.3596, 0.1178, 0.4218], ["B", "1a", 0.3669, 0.2776, 0.7059], ["B", "1a", 0.3671, 0.6772, 0.6749], ["B", "1a", 0.3696, 0.5223, 0.5206], ["B", "1a", 0.3723, 0.0192, 0.0216], ["B", "1a", 0.3733, 0.1798, 0.18], ["B", "1a", 0.3644, 0.7788, 0.2046], ["B", "1a", 0.4035, 0.2853, 0.0477], ["B", "1a", 0.4084, 0.7918, 0.5477], ["B", "1a", 0.5108, 0.5173, 0.6746], ["B", "1a", 0.5101, 0.0197, 0.177], ["B", "1a", 0.5598, 0.1886, 0.9656], ["B", "1a", 0.5617, 0.4383, 0.2156], ["B", "1a", 0.5636, 0.9407, 0.7173], ["B", "1a", 0.569, 0.6971, 0.4687], ["B", "1a", 0.566, 0.1759, 0.8052], ["B", "1a", 0.568, 0.6727, 0.3079], ["B", "1a", 0.6288, 0.787, 0.957], ["B", "1a", 0.6283, 0.5261, 0.5471], ["B", "1a", 0.6353, 0.2893, 0.4571], ["B", "1a", 0.6298, 0.7715, 0.7957], ["B", "1a", 0.6319, 0.0237, 0.048], ["B", "1a", 0.6365, 0.2725, 0.2978], ["B", "1a", 0.6855, 0.4436, 0.0899], ["B", "1a", 0.6905, 0.9509, 0.5876], ["B", "1a", 0.7905, 0.1737, 0.2165], ["B", "1a", 0.7931, 0.6827, 0.7161], ["B", "1a", 0.8269, 0.191, 0.5539], ["B", "1a", 0.826, 0.2826, 0.0838], ["B", "1a", 0.8282, 0.4405, 0.2413], ["B", "1a", 0.83, 0.6875, 0.0571], ["B", "1a", 0.8254, 0.9469, 0.7433], ["B", "1a", 0.8276, 0.7904, 0.5869], ["B", "1a", 0.8382, 0.3527, 0.8375], ["B", "1a", 0.8378, 0.8535, 0.3431], ["B", "1a", 0.9562, 0.0911, 0.3001], ["B", "1a", 0.9617, 0.5967, 0.8002], ["B", "1a", 0.97, 0.1024, 0.4666], ["B", "1a", 0.9734, 0.3514, 0.7195], ["B", "1a", 0.973, 0.5989, 0.9657], ["B", "1a", 0.9747, 0.8529, 0.2204], ["B", "1a", 0.9951, 0.2075, 0.8336], ["B", "1a", 0.9948, 0.3646, 0.9897], ["B", "1a", 0.9987, 0.7106, 0.335], ["B", "1a", 1.0012, 0.8635, 0.4925]], "relaxed_in": "r²SCAN", "starting_structure": "a guess, made by putting other elements into another crystal's structure, and relaxing or resizing it with learned potentials"}, "values": {"mean_charges_e": {"Ga": 0.98, "Al": 2.41, "B": -0.21}, "charges_of_unlike_sites_e": {"Ga1": 0.89, "Ga2": 1.07, "Al1": 2.44, "Al2": 2.45, "Al3": 2.44, "Al4": 2.31, "B1": -0.06, "B2": -0.04, "B3": -0.29, "B4": 0.03, "B5": -0.14, "B6": -0.06, "B7": -0.09, "B8": -0.03, "B9": -0.05, "B10": -0.11, "B11": -0.45, "B12": -0.29, "B13": -0.66, "B14": -0.14, "B15": -0.1, "B16": -0.04, "B17": -0.05, "B18": -0.52, "B19": -0.06, "B20": -0.1, "B21": -0.37, "B22": -0.28, "B23": -0.05, "B24": -0.09, "B25": -0.12, "B26": -0.01, "B27": -0.67, "B28": -0.47, "B29": -0.78, "B30": -0.36, "B31": -0.6, "B32": -0.03, "B33": -0.14, "B34": 0.09, "B35": -0.48, "B36": -0.26, "B37": -0.02, "B38": -0.21, "B39": -0.56, "B40": -0.07, "B41": -0.09, "B42": -0.82, "B43": 0.01, "B44": -0.27, "B45": -0.4, "B46": -0.26, "B47": -0.03, "B48": -0.21, "B49": 0.1, "B50": -0.36, "B51": -0.08, "B52": -0.18, "B53": 0.02, "B54": -0.05, "B55": -0.15, "B56": -0.1}, "mean_basin_volumes_Å3": {"Ga": 12.9, "Al": 4.2, "B": 8.0}}, "ground_state": {"method": "r²SCAN", "program": "our DFT code", "energy_above_hull_meV_per_atom": 7, "magnetic_order": "none"}, "notes_on_the_results": {"notes": ["The remaining notes are on the crystal's structure and ground state.", "The ground state's bands, in r²SCAN, touch or overlap only slightly, and that functional can close a real gap."]}, "run_times": {"this_property": ["Our DFT code, r²SCAN single point with Bader charges (62 atoms, 192 k-points): 2.2 min on 16 vCPUs (AMD EPYC)."]}}